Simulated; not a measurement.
{"material": "P-4m2 Ga₂AsP(001) [zincblende (100)] on I4₁/amd In₂S₃(001)", "family": "junctions of semiconductors and insulators", "design": {"substrate": "In2S3", "film": "Ga2AsP", "fit": 1}, "method": "One abrupt interface between two stoichiometric slabs in vacuum, at 0 K, with the film strained to the substrate. Indices are on the axes of each space group's standard setting. Each crystal was relaxed beforehand in r²SCAN+rVV10 in VASP. The learned potential PET-MAD ranked its faces and endings, and with D3 chose the arrangement, and but for magnetic metals and some other magnets set the film's thinning and inner displacements and each slab's far face, which DFT holds as they are. r²SCAN+rVV10 in our DFT code (PAW, 480 eV, dipole correction) relaxed up to 6 Å on each side of the interface, and the same atoms of each slab alone, for up to three pairs of endings. The values are those of the pair with the highest work of separation less the cost of its two cuts, which is the potential's less what the bare slabs gain in DFT. A further search with PET-MAD and D3 then tried Ga₂AsP(001) with endings that keep alternate atoms of a plane, as on a chessboard. Its best pair of endings was relaxed in the same way, with its next if that was within 0.5 J/m², unless the potential put them over 1.5 J/m² behind the first search's best. They're ranked against single points of the first search's leading pair on that build, whose relaxed bare substrate they use where they share it. In that ranking the cuts' costs are from the bare slabs' DFT energies. Any lead of under 0.4 J/m² then counts as a tie, as does one against a further pair that rests on the cost of a slab whose two faces are unlike. Band edges are those of the unstrained bulk crystals in HSE06, plus any spin–orbit shift, lined up by the atoms' potentials in each slab's middle, and followed to the interface along any field there. The spin–orbit shifts of In₂S₃ and Ga₂AsP are from r²SCAN in VASP. For In₂S₃, VASP's first run ended with a residual of over 0.02 in its density, so the shifts are a second's, which left the kinetic energy's density unmixed.", "check_against_measurements": {"summary": "The valence offsets were compared with published measurements on 103 pairs, whatever face was measured, and the conduction offsets on 40, many of them derived from measured gaps. They were 0.91 and 0.93 eV off (root mean square). Half of the valence offsets were within 0.38 eV, but 19 missed by over 1 eV, and the worst by 3.9 eV. Sorted afterwards, those with a face that is said to be made neutral by a partly filled plane, or with a warning of a field, did no better than predicting no change, and those with a gap of over 6 eV were about 1.2 eV off. The work and the dipole are unchecked. About a fifth of the library was added after this comparison: most of its magnets, ordered alloys and semimetals, every crystal of over 24 atoms, and those with Pr, Nd or a noble gas.", "properties": {"valence offset": {"bar": "missed, with a mean error in a change of 0.92 eV, against a bar of 0.35 and 1.76 for predicting no change", "least_change_taken_as_resolved": "0.95 eV"}, "conduction offset": {"bar": "missed, with a mean error in a change of 0.70 eV, against a bar of 0.35 and 1.42 for predicting no change", "least_change_taken_as_resolved": "0.95 eV"}}}, "known_limit": "Our DFT code often warns that a k-mesh, which is shifted off Γ, lacks the crystal's symmetry. For 107 bulk crystals with that warning, the HSE06 gaps were within 0.1 eV of VASP's. Its effect on the slabs is untested.", "warnings": ["Under this face, Ga₂AsP's ordered cell has planes with unlike shares of As and P, where a random alloy's are alike. So its bare levels and the values belong to this ordering and ending, and needn't be the alloy's.", "Only those faces of In₂S₃ that have small cells were tried, so it may have one of lower energy.", "Ga₂AsP is a small ordered cell, which stands for a crystal whose mixed atoms are usually disordered. Its gap and band edges may differ from a random one's by a few tenths of an eV.", "Nothing tests how far the two crystals would react in time, or whether this interface could be grown. Other faces, endings or oxygen contents can give very different values."], "caution": "Some of these results are doubtful; see the notes after them.", "substrate": {"formula": "In2S3", "space_group": "I4_1/amd", "lattice_lengths_A": [7.643, 7.643, 32.488], "face": "(001)", "cells_in_the_ending": 1, "outer_planes_before_relaxing": "In₂S₄, In at 1.3 Å, In₂S₄ at 2.8 Å", "on_the_relaxed_bare_face": "each element's outermost atom lies at a depth of 0.0 Å for S and 0.5 Å for In", "hse06_gap_eV": 1.93, "r2scan_rvv10_gap_without_spin_orbit_coupling_eV": 1.45, "spin_orbit_coupling_included": true, "bare_ionisation_energy_eV": 6.72, "bare_electron_affinity_eV": 4.79}, "film": {"formula": "Ga2AsP", "space_group": "P-4m2", "lattice_lengths_A": [3.912, 3.912, 5.561], "face": "(001)", "cells_in_the_ending": 2, "outer_planes_before_relaxing": "Ga, P₂ at 1.3 Å, Ga₂ at 2.7 Å", "on_the_relaxed_bare_face": "each element's outermost atom lies at a depth of 0.0 Å for Ga, 0.2 Å for P and 3.1 Å for As", "note": "The lattice lengths are the unstrained crystal's, and the bare levels the strained film's.", "hse06_gap_eV": 1.76, "r2scan_rvv10_gap_without_spin_orbit_coupling_eV": 1.45, "spin_orbit_coupling_included": true, "bare_ionisation_energy_eV": 4.96, "bare_electron_affinity_eV": 3.2}, "fit": "4 cells of Ga₂AsP(001) on 1 of In₂S₃(001), with [100] along [010], in 58.4 Å² and 124 atoms; the film is strained by −2.3% and −2.3% in the plane and +2.1% along its normal", "values": {"valence_offset_eV": 0.72, "conduction_offset_eV": 0.55, "work_of_separation_J_per_m2": 1.5, "shortest_distance_across_A": 2.26, "interface_dipole_eV": -1.04, "alignment": "staggered (type II), with the lower conduction edge in In₂S₃ and the higher valence edge in Ga₂AsP"}, "standard_errors": {}, "definitions": {"valence_offset_eV": "The film's valence edge less the substrate's.", "conduction_offset_eV": "The film's conduction edge less the substrate's.", "work_of_separation_J_per_m2": "The energy to part the interface into two relaxed slabs, with the film still strained.", "shortest_distance_across_A": "The shortest distance between an atom of the substrate and one of the film.", "interface_dipole_eV": "How far joining raises the film's levels against the substrate's, from where a common vacuum level puts them."}, "search": ["the learned potential PET-MAD, with D3's dispersion, relaxed 32 placings of 2 pairs of endings in its first search and 32 more in its further one, and has a work of separation of 1.45 J/m² for the reported placing", "In₂S₃ ends, before relaxing and in one cell of its face, in In₂S₄, In at 1.3 Å, In₂S₄ at 2.8 Å", "Ga₂AsP(001) is made neutral by a partly filled outer plane, and ends, before relaxing and in 2 cells of its face, in Ga, P₂ at 1.3 Å, Ga₂ at 2.7 Å", "Ga₂AsP's indices are on its ordered cell's axes, and its (001) is the (100) face of its parent zincblende"], "other_endings": null, "bonding": "shortest distance across 2.26 Å (Ga–S, the film's atom first); contacts within 1.17 times their covalent radii and 0.7 Å of both atoms' shortest: Ga–S 6.8 per nm² at 2.26–2.32 Å, P–In 6.8 per nm² at 2.49–2.51 Å", "structure": {"cell_A": [[7.643, 0.0, 0.0], [0.0, 7.643, 0.0], [0.0, 0.0, 60.48]], "symbols": "S S In In S S In S S In In S S In S S In In S S S S In In S S In S S In In S S In S S In In S S S S In In S S In S S In In S S In S S In In S S Ga As As Ga Ga P P Ga Ga As As Ga Ga P P Ga Ga As As Ga Ga P P Ga Ga As As Ga Ga P P Ga Ga As As Ga Ga P P Ga Ga As As Ga Ga P P Ga Ga As As Ga Ga P P Ga Ga As As Ga Ga P P Ga", "substrate_atoms": 60, "positions_from_the_learned_potential_A": [[2.12, 3.82, 7.82], [5.52, 3.82, 7.82], [3.82, 5.73, 8.38], [3.82, 1.91, 8.38], [5.58, 7.64, 8.25], [2.06, 7.64, 8.25], [7.64, 3.82, 9.15], [3.82, 5.84, 10.9], [3.82, 1.8, 10.9], [5.81, 0.0, 10.79], [1.83, 7.64, 10.79], [0.0, 1.9, 10.8], [7.64, 5.74, 10.8], [3.82, 3.82, 12.28], [5.8, 0.0, 13.35], [1.84, 0.0, 13.35], [0.0, 1.76, 13.48], [0.0, 5.88, 13.48], [1.74, 3.82, 13.63], [5.9, 3.82, 13.63], [7.64, 2.08, 16.11], [7.64, 5.56, 16.11], [2.06, 3.82, 16.25], [5.58, 3.82, 16.25], [3.82, 5.66, 16.38], [3.82, 1.98, 16.38], [0.0, 0.0, 17.45], [1.96, 3.82, 18.9], [5.68, 3.82, 18.9], [3.82, 5.73, 18.93], [3.82, 1.91, 18.93], [5.68, 7.64, 18.96], [1.96, 7.64, 18.96], [0.0, 3.82, 20.41], [3.82, 5.8, 21.47], [3.82, 1.84, 21.47], [5.58, 0.0, 21.61], [2.06, 0.0, 21.61], [0.0, 1.74, 21.75], [0.0, 5.9, 21.75], [5.9, 7.64, 24.23], [1.74, 7.64, 24.23], [7.64, 2.06, 24.37], [7.64, 5.58, 24.37], [1.84, 3.82, 24.5], [5.8, 3.82, 24.5], [3.82, 0.0, 25.65], [7.62, 2.06, 27.04], [0.04, 5.57, 27.05], [2.09, 3.77, 27.0], [5.61, 3.87, 27.0], [3.79, 5.7, 27.24], [3.88, 1.95, 27.25], [7.64, 7.64, 28.34], [1.6, 3.67, 29.7], [5.44, 3.98, 29.72], [1.96, 5.66, 31.07], [5.72, 1.98, 31.09], [5.58, 7.54, 29.72], [2.06, 0.11, 29.71], [1.89, 5.72, 52.66], [5.71, 4.16, 52.53], [1.89, 3.46, 52.52], [7.62, 3.81, 50.98], [3.8, 3.81, 50.97], [3.81, 1.9, 49.58], [7.61, 1.9, 49.58], [1.89, 1.9, 48.22], [1.89, 5.72, 48.22], [5.71, 3.81, 46.75], [1.89, 3.81, 46.75], [7.62, 3.81, 45.28], [3.8, 3.81, 45.28], [3.8, 1.9, 43.91], [7.62, 1.9, 43.91], [1.89, 1.9, 42.54], [1.89, 5.72, 42.54], [5.71, 3.81, 41.07], [1.89, 3.81, 41.07], [7.62, 3.81, 39.6], [3.8, 3.81, 39.6], [3.8, 1.9, 38.23], [7.62, 1.9, 38.23], [1.89, 1.91, 36.85], [1.89, 5.73, 36.87], [5.72, 3.8, 35.4], [1.89, 3.83, 35.4], [7.63, 3.82, 33.94], [3.8, 3.82, 33.94], [3.72, 1.91, 32.58], [0.06, 1.9, 32.59], [1.88, 1.93, 31.14], [5.71, 1.9, 52.66], [1.89, 0.34, 52.53], [5.71, 7.28, 52.52], [3.8, 7.63, 50.98], [7.62, 7.63, 50.97], [7.63, 5.72, 49.58], [3.79, 5.72, 49.58], [5.71, 5.72, 48.22], [5.71, 1.9, 48.22], [1.89, 7.63, 46.75], [5.71, 7.63, 46.75], [3.8, 7.63, 45.28], [7.62, 7.63, 45.28], [7.62, 5.72, 43.91], [3.8, 5.72, 43.91], [5.71, 5.72, 42.54], [5.71, 1.9, 42.54], [1.89, 7.63, 41.07], [5.71, 7.63, 41.07], [3.8, 7.63, 39.6], [7.62, 7.63, 39.6], [7.62, 5.72, 38.23], [3.8, 5.72, 38.23], [5.71, 5.73, 36.85], [5.71, 1.91, 36.87], [1.87, 7.63, 35.4], [5.7, 0.01, 35.4], [3.78, 0.01, 33.94], [7.61, 7.63, 33.94], [7.59, 5.73, 32.57], [3.92, 5.74, 32.6], [5.76, 5.71, 31.15]], "relaxed_positions_A": [[2.12, 3.82, 7.82], [5.52, 3.82, 7.82], [3.82, 5.73, 8.38], [3.82, 1.91, 8.38], [5.58, 7.64, 8.25], [2.06, 7.64, 8.25], [7.64, 3.82, 9.15], [3.82, 5.84, 10.9], [3.82, 1.8, 10.9], [5.81, 0.0, 10.79], [1.83, 7.64, 10.79], [0.0, 1.9, 10.8], [7.64, 5.74, 10.8], [3.82, 3.82, 12.28], [5.8, 0.0, 13.35], [1.84, 0.0, 13.35], [0.0, 1.76, 13.48], [0.0, 5.88, 13.48], [1.74, 3.82, 13.63], [5.9, 3.82, 13.63], [7.64, 2.08, 16.11], [7.64, 5.56, 16.11], [2.06, 3.82, 16.25], [5.58, 3.82, 16.25], [3.82, 5.66, 16.38], [3.82, 1.98, 16.38], [0.0, 0.0, 17.45], [1.96, 3.82, 18.9], [5.68, 3.82, 18.9], [3.82, 5.73, 18.93], [3.82, 1.91, 18.93], [5.68, 7.64, 18.96], [1.96, 7.64, 18.96], [0.0, 3.82, 20.41], [3.82, 5.8, 21.47], [3.82, 1.84, 21.47], [5.58, 0.0, 21.61], [2.06, 0.0, 21.61], [0.0, 1.74, 21.75], [0.0, 5.9, 21.75], [5.9, 7.64, 24.23], [1.74, 7.64, 24.23], [7.64, 2.06, 24.37], [7.64, 5.58, 24.37], [1.84, 3.82, 24.5], [5.8, 3.82, 24.5], [3.82, 0.0, 25.66], [7.62, 2.06, 27.04], [0.03, 5.57, 27.06], [2.07, 3.77, 27.0], [5.6, 3.87, 27.0], [3.79, 5.7, 27.24], [3.87, 1.95, 27.25], [7.64, 7.64, 28.35], [1.62, 3.67, 29.7], [5.48, 3.97, 29.72], [1.95, 5.66, 31.07], [5.71, 1.97, 31.09], [5.57, 7.53, 29.73], [2.07, 0.11, 29.72], [1.89, 5.73, 52.7], [5.71, 4.17, 52.57], [1.89, 3.46, 52.56], [7.62, 3.82, 51.01], [3.8, 3.82, 51.01], [3.81, 1.9, 49.61], [7.61, 1.91, 49.61], [1.89, 1.91, 48.25], [1.89, 5.73, 48.25], [5.71, 3.82, 46.78], [1.89, 3.82, 46.78], [7.62, 3.82, 45.31], [3.8, 3.82, 45.31], [3.8, 1.91, 43.94], [7.62, 1.91, 43.94], [1.89, 1.91, 42.57], [1.89, 5.73, 42.57], [5.71, 3.82, 41.1], [1.89, 3.82, 41.1], [7.62, 3.82, 39.63], [3.8, 3.82, 39.63], [3.8, 1.91, 38.26], [7.62, 1.91, 38.26], [1.89, 1.91, 36.88], [1.89, 5.73, 36.9], [5.72, 3.8, 35.42], [1.89, 3.84, 35.42], [7.63, 3.82, 33.95], [3.81, 3.82, 33.96], [3.72, 1.91, 32.6], [0.06, 1.9, 32.6], [1.89, 1.93, 31.14], [5.71, 1.9, 52.7], [1.89, 0.35, 52.57], [5.71, 7.28, 52.56], [3.8, 7.64, 51.01], [7.62, 7.64, 51.01], [7.63, 5.73, 49.61], [3.79, 5.73, 49.61], [5.71, 5.73, 48.25], [5.71, 1.91, 48.25], [1.89, 7.64, 46.78], [5.71, 7.64, 46.78], [3.8, 7.64, 45.31], [7.62, 7.64, 45.31], [7.62, 5.73, 43.94], [3.8, 5.73, 43.94], [5.71, 5.73, 42.57], [5.71, 1.91, 42.57], [1.89, 7.64, 41.1], [5.71, 7.64, 41.1], [3.8, 7.64, 39.63], [7.62, 7.64, 39.63], [7.62, 5.73, 38.26], [3.8, 5.73, 38.26], [5.71, 5.73, 36.88], [5.71, 1.91, 36.9], [1.88, 7.63, 35.42], [5.7, 0.01, 35.42], [3.78, 0.0, 33.96], [7.61, 7.63, 33.95], [7.58, 5.73, 32.58], [3.91, 5.74, 32.61], [5.75, 5.71, 31.15]], "largest_force_eV_per_A": 0.013}, "notes_on_the_results": {"warnings": ["Ga₂AsP's bare levels, and so the dipole, are those of its partly filled plane, and may be far from a real surface's. So may the line-up, where the crystals hardly bond.", "The joined cell has rearranged, moving an atom of In in In₂S₃ by 2.3 Å, and another search could end elsewhere.", "The crystals have begun to react or mix, and the values include that. These atoms have lost at least half of their shortest bonds to their own crystal, and are bonded to the other: 2 In of In₂S₃ (from S to P)."], "why_null": "Values of other_endings that aren't known to be sound are left out."}, "run_times": ["structure search with the learned potential PET-MAD and D3 (124 atoms): 285 s on 16 vCPUs (AMD EPYC).", "r²SCAN+rVV10 potentials and edges of a bulk crystal in our DFT code, 2 runs (4 to 40 atoms): 7 to 16 s each on 16 vCPUs (AMD EPYC, Intel Xeon).", "HSE06 band edges of a bulk crystal in our DFT code (40 atoms): 16 s on 60 vCPUs (AMD EPYC).", "HSE06 band edges of a bulk crystal in our DFT code (4 atoms): 6 s on 16 vCPUs (AMD EPYC).", "r²SCAN+rVV10 relaxation of a slab in our DFT code, 5 runs (60 to 124 atoms): 25 to 351 s each on 16 vCPUs (AMD EPYC, Intel Xeon).", "r²SCAN+rVV10 single point of a slab in our DFT code, 5 runs (60 to 124 atoms): 27 to 411 s each on 16 vCPUs (AMD EPYC, Intel Xeon).", "structure search with the learned potential PET-MAD and D3 (124 atoms): 291 s on 16 vCPUs (Intel Xeon).", "r²SCAN+rVV10 single point of a slab in our DFT code, 2 runs (124 atoms): 111 to 165 s each on 16 vCPUs (AMD EPYC).", "r²SCAN+rVV10 single point of a slab in our DFT code, 3 runs (60 to 64 atoms): 47 to 138 s each on 8 vCPUs (AMD EPYC, Intel Xeon).", "potentials and band edges of a bulk crystal in our DFT code, in r²SCAN+rVV10, 2 runs (4 to 40 atoms): 3 to 12 s each on 16 vCPUs (AMD EPYC, Intel Xeon).", "r²SCAN+rVV10 relaxation of a slab in our DFT code (124 atoms): 221 s on 16 vCPUs (Intel Xeon).", "r²SCAN+rVV10 relaxation of a slab in our DFT code (64 atoms): 257 s on 8 vCPUs (Intel Xeon).", "energies of bare slabs, with their faces cut and relaxed, in the learned potential PET-MAD with D3 (64 atoms): 26 s on 4 vCPUs (AMD EPYC).", "HSE06 band edges of In₂S₃, at listed points and over the zone, in our DFT code (40 atoms): 47 s on 16 vCPUs (AMD EPYC).", "HSE06 band edges of Ga₂AsP, at listed points and over the zone, in our DFT code (4 atoms): 11 s on 16 vCPUs (Intel Xeon)."]}